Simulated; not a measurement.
{"material": "I-4 Ni₃P(110) on F-43m ZnTe(110)", "family": "metals on semiconductors and insulators", "design": {"substrate": "ZnTe", "film": "Ni3P", "fit": 1}, "method": "One abrupt interface between two stoichiometric slabs in vacuum, at 0 K, with the film strained to the substrate. Each crystal was relaxed beforehand in r²SCAN+rVV10 in VASP. The learned potential PET-MAD ranked its faces and endings, and with D3 chose the arrangement, and but for a ferromagnet set the film's thinning and inner displacements and each slab's far face, which DFT holds as they are. r²SCAN+rVV10 in our DFT code (PAW, 480 eV, dipole correction) relaxed up to 6 Å on each side of the interface, and the same atoms of each slab alone, for up to three pairs of endings. The values are those of the pair with the highest work of separation less what its two cuts cost in the potential. Band edges are those of the unstrained bulk crystals in HSE06, plus any spin–orbit shift from r²SCAN in VASP, lined up by the atoms' potentials in each slab's middle, and followed to the interface along any field there.", "check_against_measurements": {"summary": "The barriers were compared with published measurements on 249 pairs, whatever face was measured and with a pair's two barriers related by its measured gap, and were 0.45 eV off for electrons and 0.53 for holes (root mean square), with the largest misses on wide gaps. Their differences between two substrates under one metal beat predicting none, though for electrons only narrowly without the gaps of over 5 eV, but those between two metals on one substrate didn't: they were 0.44 eV off against 0.38, though 70% of those measured at 0.2 eV or more had the right sign. The works were compared with those of 62 pairs, mostly from liquid drops on ceramics or glass and then raised by 28% (the median by which the solid metals' calculated surface energies exceed their liquids' measured surface tensions), and were 0.76 J/m² too high on average, most of all on nitrides, SiC and diamond, and their differences were worse than predicting none (1.04 against 0.54 J/m²). The dipole is unchecked. Where two metals' barriers were calculated to differ by 0.65 eV or more, the measured difference was typically a third of that, so a ranking of metals is the calculation's, and may not hold in real contacts. The 25 electron barriers that were calculated at 0.6 eV or less, with 1.5 eV or more for holes, were 0.5 eV too low on average. About a fifth of the library was added after this comparison: most of its magnets, ordered alloys and semimetals, every crystal of over 24 atoms, and those with Pr, Nd or a noble gas. Eleven electron barriers with those metals, seven of them Cr's, were then 0.77 eV off, or 0.43 without Cr on BN, which was 2.2 eV too low. Three more were stopped unfinished.", "properties": {"electron barrier": {"bar": "missed, with an error in a change of substrate of 0.63 eV, against a bar of 0.40 and 1.31 for predicting no change", "least_change_taken_as_resolved": "0.65 eV"}, "hole barrier": {"bar": "missed, with an error in a change of substrate of 0.80 eV, against a bar of 0.40 and 1.71 for predicting no change", "least_change_taken_as_resolved": "0.8 eV"}}, "failed": {"a barrier's change between two metals on one substrate": "an error of 0.44 eV, against a bar of 0.40 and 0.38 for predicting no change", "work of separation": "an error in a change of 1.04 J/m², against a bar of 0.45 and 0.54 for predicting no change"}}, "known_limit": "Against measurements of liquid metals on crystals with a gap, this method's works of separation did worse than predicting no change. They are those of ideal, clean faces, and can be many times the measured ones, above all on diamond, SiC and nitrides. Our DFT code often warns that a k-mesh, which is shifted off Γ, lacks the crystal's symmetry. For 107 bulk crystals with that warning, the HSE06 gaps were within 0.1 eV of VASP's. Its effect on the slabs is untested.", "warnings": ["Nothing tests whether the two crystals would react, or whether this interface could be grown. Other faces, endings or oxygen contents can give very different values."], "substrate": {"formula": "ZnTe", "space_group": "F-43m", "lattice_lengths_A": [6.085, 6.085, 6.085], "face": "(110)", "cells_in_the_ending": 1, "outer_planes_before_relaxing": "ZnTe, ZnTe at 2.2 Å", "hse06_gap_eV": 2.03, "spin_orbit_coupling_included": true, "bare_ionisation_energy_eV": 5.37, "bare_electron_affinity_eV": 3.34}, "film": {"formula": "Ni3P", "space_group": "I-4", "lattice_lengths_A": [8.844, 8.844, 4.317], "face": "(110)", "cells_in_the_ending": 1, "outer_planes_before_relaxing": "Ni₂, NiP at 0.4 Å, P at 1.0 Å, Ni at 1.3 Å", "bare_work_function_eV": 4.88}, "fit": "2 cells of Ni₃P(110) on 2 of ZnTe(110), with [001] along [1-10], in 52.4 Å² and 100 atoms; the film is strained by −0.3% and −2.7% in the plane and +1.7% along its normal", "values": {"electron_barrier_eV": 1.08, "hole_barrier_eV": 0.96, "work_of_separation_J_per_m2": 1.07, "shortest_distance_across_A": 2.38, "interface_dipole_eV": 0.47}, "standard_errors": {}, "definitions": {"electron_barrier_eV": "The substrate's conduction edge less the Fermi level.", "hole_barrier_eV": "The Fermi level less the substrate's valence edge.", "work_of_separation_J_per_m2": "The energy to part the interface into two relaxed slabs, with the film still strained.", "shortest_distance_across_A": "The shortest distance between an atom of the substrate and one of the film.", "interface_dipole_eV": "How far joining raises the film's levels against the substrate's, from where a common vacuum level puts them."}, "search": ["the learned potential PET-MAD, with D3's dispersion, relaxed 32 placings, and has a work of separation of 1.18 J/m² for this one", "ZnTe ends, before relaxing and in one cell of its face, in ZnTe, ZnTe at 2.2 Å", "Ni₃P ends, before relaxing and in one cell of its face, in Ni₂, NiP at 0.4 Å, P at 1.0 Å, Ni at 1.3 Å"], "other_endings": [], "bonding": "shortest distance across 2.38 Å (Ni–Zn, the film's atom first); contacts within 1.17 times their covalent radii and 0.7 Å of both atoms' shortest: Ni–Zn 9.5 per nm² at 2.38–2.80 Å, Ni–Te 9.5 per nm² at 2.53–3.02 Å, P–Zn 1.9 per nm² at 2.60 Å", "structure": {"cell_A": [[4.303, 0.0, 0.0], [0.0, 12.171, 0.0], [0.0, 0.0, 44.8]], "symbols": "Zn Te Zn Te Zn Te Zn Te Zn Te Zn Te Zn Te Zn Te Zn Te Zn Te Zn Te Zn Te Zn Te Zn Te Zn Te Zn Te Zn Te Zn Te Ni Ni P Ni P Ni Ni Ni Ni Ni Ni P Ni P Ni Ni Ni Ni P Ni P Ni Ni Ni Ni Ni Ni P Ni P Ni Ni Ni Ni P Ni P Ni Ni Ni Ni Ni Ni P Ni P Ni Ni Ni Ni P Ni P Ni Ni Ni Ni Ni Ni P Ni P Ni Ni", "substrate_atoms": 36, "positions_from_the_learned_potential_A": [[4.3, 11.7, 7.93], [2.15, 4.4, 7.2], [2.15, 3.06, 9.46], [4.3, 1.53, 9.57], [0.0, 6.07, 11.72], [2.15, 4.55, 11.67], [2.15, 3.04, 13.84], [0.0, 1.52, 13.84], [0.0, 0.0, 15.99], [2.15, 4.56, 15.99], [2.15, 3.04, 18.14], [0.0, 1.52, 18.14], [0.02, 0.12, 20.37], [2.15, 4.48, 20.34], [2.24, 2.94, 22.51], [0.06, 1.42, 22.7], [3.99, 12.15, 25.02], [2.37, 4.78, 24.45], [4.3, 5.62, 7.93], [2.15, 10.49, 7.2], [2.15, 9.14, 9.46], [4.3, 7.61, 9.57], [0.0, 12.16, 11.72], [2.15, 10.63, 11.67], [2.15, 9.13, 13.84], [0.0, 7.61, 13.84], [0.0, 6.09, 15.99], [2.15, 10.65, 15.99], [2.15, 9.13, 18.14], [0.0, 7.61, 18.14], [4.3, 5.99, 20.23], [2.17, 10.78, 20.2], [2.1, 9.14, 22.15], [4.27, 7.67, 22.25], [0.27, 6.34, 24.44], [2.15, 10.29, 24.5], [0.45, 4.11, 37.6], [1.44, 6.44, 37.5], [2.62, 4.7, 37.42], [0.34, 8.65, 37.25], [2.53, 8.16, 36.87], [3.68, 6.33, 36.43], [3.65, 3.82, 35.47], [1.47, 5.02, 35.42], [1.45, 7.36, 35.05], [3.62, 8.55, 34.93], [3.69, 5.99, 34.05], [2.46, 4.16, 33.72], [0.3, 3.77, 33.12], [2.63, 7.64, 33.15], [1.46, 5.87, 32.78], [0.49, 8.22, 32.75], [2.62, 4.15, 31.4], [3.61, 6.49, 31.41], [0.46, 4.72, 31.0], [2.43, 8.59, 31.03], [0.3, 8.2, 30.41], [1.52, 6.38, 30.12], [1.45, 3.82, 29.2], [3.57, 5.05, 29.12], [3.57, 7.38, 28.64], [1.48, 8.54, 28.62], [1.42, 6.02, 27.76], [0.28, 4.16, 27.36], [2.39, 3.72, 26.74], [0.42, 7.66, 26.69], [3.5, 5.91, 26.57], [2.53, 8.42, 26.33], [2.6, 10.19, 37.6], [3.59, 0.36, 37.5], [0.47, 10.79, 37.42], [2.5, 2.57, 37.25], [0.38, 2.07, 36.87], [1.53, 0.24, 36.43], [1.5, 9.9, 35.47], [3.62, 11.11, 35.42], [3.6, 1.28, 35.05], [1.46, 2.46, 34.93], [1.53, 12.08, 34.05], [0.31, 10.24, 33.72], [2.45, 9.85, 33.12], [0.48, 1.56, 33.15], [3.61, 11.95, 32.78], [2.64, 2.14, 32.75], [0.5, 10.24, 31.44], [1.45, 0.42, 31.41], [2.64, 10.82, 31.05], [0.27, 2.51, 31.02], [2.44, 2.13, 30.41], [3.67, 0.3, 30.11], [3.66, 9.92, 29.3], [1.45, 11.12, 29.2], [1.43, 1.25, 28.7], [3.59, 2.49, 28.61], [3.72, 12.09, 27.71], [2.49, 10.25, 27.53], [0.29, 9.83, 26.84], [2.59, 1.57, 26.78], [1.55, 11.92, 26.46], [0.42, 2.1, 26.47]], "relaxed_positions_A": [[4.3, 11.7, 7.93], [2.15, 4.4, 7.2], [2.15, 3.06, 9.46], [4.3, 1.53, 9.57], [0.0, 6.07, 11.72], [2.15, 4.55, 11.67], [2.15, 3.04, 13.84], [0.0, 1.52, 13.84], [0.0, 0.0, 15.99], [2.15, 4.56, 15.99], [2.15, 3.04, 18.14], [0.0, 1.52, 18.14], [0.02, 0.12, 20.39], [2.14, 4.47, 20.34], [2.24, 2.93, 22.53], [0.06, 1.4, 22.71], [3.95, 12.14, 25.06], [2.38, 4.79, 24.45], [4.3, 5.62, 7.93], [2.15, 10.49, 7.2], [2.15, 9.14, 9.46], [4.3, 7.61, 9.57], [0.0, 12.16, 11.72], [2.15, 10.63, 11.67], [2.15, 9.13, 13.84], [0.0, 7.61, 13.84], [0.0, 6.09, 15.99], [2.15, 10.65, 15.99], [2.15, 9.13, 18.14], [0.0, 7.61, 18.14], [4.29, 5.98, 20.24], [2.17, 10.79, 20.19], [2.08, 9.13, 22.13], [4.26, 7.67, 22.25], [0.29, 6.36, 24.45], [2.12, 10.27, 24.5], [0.45, 4.11, 37.63], [1.44, 6.44, 37.53], [2.62, 4.7, 37.45], [0.34, 8.65, 37.28], [2.53, 8.16, 36.9], [3.68, 6.33, 36.46], [3.65, 3.82, 35.5], [1.47, 5.02, 35.45], [1.45, 7.36, 35.08], [3.62, 8.55, 34.96], [3.68, 6.0, 34.08], [2.46, 4.16, 33.75], [0.29, 3.77, 33.15], [2.63, 7.64, 33.18], [1.46, 5.87, 32.81], [0.49, 8.22, 32.78], [2.62, 4.16, 31.4], [3.61, 6.5, 31.42], [0.46, 4.73, 31.01], [2.43, 8.6, 31.04], [0.31, 8.19, 30.43], [1.53, 6.38, 30.12], [1.46, 3.82, 29.21], [3.58, 5.06, 29.12], [3.58, 7.37, 28.65], [1.49, 8.53, 28.62], [1.43, 6.02, 27.75], [0.29, 4.16, 27.35], [2.42, 3.72, 26.74], [0.41, 7.67, 26.7], [3.5, 5.91, 26.56], [2.51, 8.41, 26.33], [2.6, 10.19, 37.63], [3.59, 0.36, 37.53], [0.47, 10.79, 37.45], [2.5, 2.57, 37.28], [0.38, 2.07, 36.9], [1.53, 0.25, 36.46], [1.5, 9.9, 35.5], [3.62, 11.11, 35.45], [3.6, 1.28, 35.08], [1.46, 2.46, 34.96], [1.53, 12.08, 34.08], [0.31, 10.24, 33.75], [2.45, 9.86, 33.15], [0.48, 1.56, 33.18], [3.61, 11.96, 32.81], [2.64, 2.14, 32.78], [0.51, 10.25, 31.45], [1.46, 0.43, 31.42], [2.65, 10.83, 31.06], [0.28, 2.53, 31.03], [2.46, 2.13, 30.43], [3.67, 0.31, 30.11], [3.67, 9.92, 29.3], [1.45, 11.13, 29.2], [1.44, 1.26, 28.72], [3.6, 2.5, 28.61], [3.72, 12.1, 27.72], [2.5, 10.24, 27.53], [0.3, 9.83, 26.87], [2.55, 1.58, 26.8], [1.54, 11.92, 26.48], [0.39, 2.11, 26.47]], "largest_force_eV_per_A": 0.018}, "run_times": ["structure search with the learned potential PET-MAD and D3 (100 atoms): 109 s on 16 vCPUs (Intel Xeon).", "r²SCAN+rVV10 potentials and edges of a bulk crystal in our DFT code (2 atoms): 4 s on 16 vCPUs (AMD EPYC).", "HSE06 band edges of a bulk crystal in our DFT code (2 atoms): 26 s on 16 vCPUs (Intel Xeon).", "r²SCAN+rVV10 relaxation of a slab in our DFT code, 3 runs (36 to 100 atoms): 36 to 249 s each on 16 vCPUs (AMD EPYC, Intel Xeon).", "r²SCAN+rVV10 single point of a slab in our DFT code, 3 runs (36 to 100 atoms): 133 to 284 s each on 16 vCPUs (AMD EPYC, Intel Xeon)."]}